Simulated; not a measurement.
{"property": "local vibrational modes of a defect", "host": "wurtzite GaN", "formula": "GaN", "defect": "B on a site of Ga paired with an interstitial Be", "symbol": "B_Ga–Be_i", "charge": "+2", "space_group_of_the_host": "P6_3mc", "series": ["Local modes of B on a site of Ga paired with another defect, in wurtzite GaN", "Local modes of B_Ga–Be_i in wurtzite GaN, by charge", "Local modes of B_Ga–Be_i(+2) across hosts"], "method": "Every value is calculated by DFT, and not measured, in the plane-wave PAW program VASP 6.6.1, and is in the meta-GGA r²SCAN unless it's under another method's name. The cell has 72 sites, on the lattice of r²SCAN in our DFT code, with one mean-value k-point, a cutoff of 500 eV and the PAW files B_GW, Be, Ga_d_GW and N_GW_new. Its charge has a uniform background, and its forces no correction for that. Each run began with a rough one in PBEsol, from neutral atoms, whose mismatch in charge can set off a BRMIX warning there. The form and spin that it starts from were the lowest at this charge in HSE06, in a search of many sites, shapes and spins in our DFT code, on an earlier build, in which this charge is stable for some Fermi levels. That leaves out states whose carrier spreads into the host's bands. Such a search misses a lower form in about 4% of cases. r²SCAN relaxed that start, and moved each light atom (B#2 and Be#1) by ±0.02 Å along three axes. The other force constants began as the perfect supercell's in r²SCAN, with guessed springs for new bonds. Those that a local mode needs were then calculated, by further moves along it, until at least 95% of it lay along calculated moves. That analysis is by our own code. To compare methods, the screened hybrid HSE06 and the GGAs PBEsol and RPBE were each set to relax the defect in that cell, and to move it there along the highest of those modes, up to three (only the highest of a degenerate set), allowing for a small change in their shape. All keep that one lattice. Each method's own would change its values. There is no dispersion term, spin–orbit coupling, temperature or zero-point expansion of the lattice.", "lab_check": "For modes of heavier atoms, r²SCAN passed a check against 45 measured lines in semiconductors, with none in an oxide. It found no mode for one. Its harmonic values of the rest were 2.0% off on average and 9% at worst, and its changes between defects in one host were 8% off, with the right sign in 269 of the 270 that were over 3%. HSE06 was about 2% off, and PBEsol and RPBE 3 to 4% too low. Over both H and heavier atoms, 45 isotope shifts were 4.6% off. Most of the measured lines were read in abstracts, reviews and tables, and no mode in a gap of the host's bands was among them.", "known_error": "In 95 defects in oxides, nitrides and other crystals with wide gaps, a cell of about twice this size changed local modes by 0.5% on average and 2.6% at most, but for one that relaxed otherwise. A 2×2×2 k-mesh changed those of about 120 defects by 0.2% on average and 3% at most. Harder PAW files at 950 eV changed 115 defects' modes by 0.5% on average and 7% at most. Moving every atom changed three defects' by at most 0.2%. A mode near a band's edge can count as local in one cell and not in another, and one can be missed if it's weakly localised, above all in a gap, or if it lies mostly on a displaced neighbour. Under 1,000 cm⁻¹ HSE06's values, which come from its forces, are now and then rough. ", "definitions": "A local mode here lies outside the perfect crystal's phonon bands (over 1% above their top, or in a gap and 2.5% clear of them), and has at least 30% of its kinetic energy on the light atoms and their neighbours. The defect's other atoms may have modes of their own, which are given apart, and only where they were calculated and lie over 2% above the bands. The point group is that of the atoms within about 3 Å of the defect, to 0.05 Å. Modes that it makes degenerate are given as one, at their mean, since the cell's shape and its k-points can split them, and can lower the point group too. Wavenumbers are harmonic unless they're called anharmonic, and are for each element's commonest isotope. Whether a mode shows in infrared absorption or Raman scattering isn't calculated. A light atom's force constants and own wavenumbers are with every other atom held, along its three principal axes, and aren't lines of a spectrum. Its quartiles are those of the wavenumbers among which its kinetic energy along that axis is shared once all atoms move. Inside the host's bands these are rough, since they rest mostly on the perfect crystal's force constants, and are no sharp lines. A small v is a vacancy.", "structure_in_r²SCAN": {"shape": "One Be lies between the sites, with 4 N at 1.64 to 1.87 Å, 1 B at 1.89 Å and 3 Ga at 2.29 to 2.46 Å. One B lies 0.68 Å from a 4-fold site of Ga, with 3 N at 1.46 to 1.56 Å and 1 Be at 1.89 Å. Those two atoms are 1.89 Å apart.", "point_group": "Cs", "atoms_Å": {"Be#1": "0.000 0.000 0.000", "B#2": "-0.719 0.429 1.695", "N#3": "-0.379 0.234 3.099", "N#4": "-0.292 1.649 0.830", "N#5": "-1.557 -0.557 0.830", "N#6": "1.356 -0.778 0.496", "N#7": "-0.200 0.123 -1.784", "Ga#8": "1.549 -0.886 -1.438", "Ga#9": "-1.894 -0.763 -1.361", "Ga#10": "-0.278 2.035 -1.354", "Ga#11": "-1.885 -0.775 3.913"}, "largest_force_left_eV/Å": 0.008}, "electrons_in_r²SCAN": {"net_spin_μB": 0, "least_gap_within_one_spin_at_the_k_point_eV": 3.45, "energies_of_other_net_spins_above_it_unrelaxed_eV": {"2 μB": 3.41}}, "top_of_the_host's_phonon_bands_in_r²SCAN": "742 cm⁻¹, from the force constants of a perfect cell of 156 sites. Those lack the long-range field of the longest longitudinal optical waves, which may lie higher, or in a gap. Without that field a gap among the optical bands can also close, and a mode in it then isn't listed.", "local_modes": [{"r²SCAN_wavenumber_cm⁻¹": 1122, "degeneracy": 1, "lies": "51% above the host's phonon bands", "motion": "It mainly stretches N#3–B#2.", "shares_of_its_kinetic_energy": {"B#2": 0.67, "N#3": 0.23, "Be#1": 0.07}, "moves_for_a_longest_of_1": {"Be#1": "-0.20 0.12 0.29", "B#2": "-0.08 0.05 -1.00", "N#3": "0.11 -0.06 0.51", "N#4": "0.01 0.01 0.08", "N#5": "0.00 -0.01 0.08", "N#6": "0.05 -0.03 0.00"}, "changes_of_bonds_with_those_moves": {"B#2–N#3": 1.51, "B#2–N#4": -0.6, "B#2–N#5": -0.6, "Be#1–B#2": -1.22, "Be#1–N#6": 0.19, "Be#1–N#7": 0.3, "Be#1–N#5": -0.22, "Be#1–N#4": -0.22, "Be#1–Ga#8": 0.37}, "direction_of_B#2's_move": "5° from the c axis", "isotopes_in_r²SCAN": [{"change": "¹⁰B in place of ¹¹B at B#2", "wavenumber_cm⁻¹": 1159, "shift_cm⁻¹": 37.0}, {"change": "¹⁵N in place of ¹⁴N at N#3", "wavenumber_cm⁻¹": 1114, "shift_cm⁻¹": -8.3}], "by_method_cm⁻¹": {"r²SCAN": 1122, "HSE06": 1140, "PBEsol": 1117, "RPBE": 1131}, "methods'_range_as_%_of_their_mean": 2.0}, {"r²SCAN_wavenumber_cm⁻¹": 849, "degeneracy": 1, "lies": "14% above the host's phonon bands", "motion": "It mainly stretches N#6–Be#1.", "shares_of_its_kinetic_energy": {"N#6": 0.44, "Be#1": 0.41, "B#2": 0.04}, "moves_for_a_longest_of_1": {"Be#1": "-0.77 0.43 -0.47", "B#2": "-0.23 0.11 0.14", "N#3": "0.08 -0.04 -0.04", "N#4": "0.11 0.08 0.01", "N#5": "0.00 -0.12 0.02", "N#6": "0.60 -0.34 0.46"}, "changes_of_bonds_with_those_moves": {"B#2–N#4": 0.14, "Be#1–B#2": 0.27, "Be#1–N#6": 1.78, "Be#1–N#7": -0.55, "Be#1–N#5": -0.27, "Be#1–N#4": -0.23, "Be#1–Ga#8": 0.42, "Be#1–Ga#9": -0.76, "Be#1–Ga#10": -0.73}, "direction_of_Be#1's_move": "62° from the c axis", "isotopes_in_r²SCAN": [{"change": "¹⁰B in place of ¹¹B at B#2", "wavenumber_cm⁻¹": 852, "shift_cm⁻¹": 2.5}, {"change": "¹⁵N in place of ¹⁴N at N#6", "wavenumber_cm⁻¹": 838, "shift_cm⁻¹": -11.7}], "by_method_cm⁻¹": {"r²SCAN": 849, "HSE06": 851, "PBEsol": 830, "RPBE": 850}, "methods'_range_as_%_of_their_mean": 2.4}, {"r²SCAN_wavenumber_cm⁻¹": 827, "degeneracy": 1, "lies": "11% above the host's phonon bands", "shares_of_its_kinetic_energy": {"B#2": 0.5, "N#5": 0.09, "N#4": 0.08, "N#3": 0.07, "Be#1": 0.07}, "moves_for_a_longest_of_1": {"Be#1": "0.24 0.31 -0.11", "B#2": "0.42 0.91 0.01", "N#3": "-0.13 -0.30 0.05", "N#4": "-0.20 -0.29 0.02", "N#5": "-0.14 -0.35 -0.03", "N#6": "-0.09 -0.13 0.01", "N#7": "-0.09 -0.15 0.01"}, "changes_of_bonds_with_those_moves": {"B#2–N#4": -1.11, "B#2–N#5": 1.12, "Be#1–B#2": 0.17, "Be#1–N#7": -0.11, "Be#1–N#5": 0.55, "Be#1–N#4": -0.4, "Be#1–Ga#8": -0.11, "Be#1–Ga#9": 0.24, "Be#1–Ga#10": -0.3}, "direction_of_B#2's_move": "89° from the c axis", "isotopes_in_r²SCAN": [{"change": "¹⁰B in place of ¹¹B at B#2", "wavenumber_cm⁻¹": 849, "shift_cm⁻¹": 21.1}], "by_method_cm⁻¹": {"r²SCAN": 827, "HSE06": 860, "PBEsol": 828, "RPBE": 834}, "methods'_range_as_%_of_their_mean": 3.8}, {"r²SCAN_wavenumber_cm⁻¹": 816, "degeneracy": 1, "lies": "10% above the host's phonon bands", "motion": "It's shared by Be#1 and B#2.", "shares_of_its_kinetic_energy": {"Be#1": 0.32, "N#3": 0.29, "B#2": 0.25, "N#4": 0.05, "N#5": 0.03, "N#6": 0.03}, "moves_for_a_longest_of_1": {"Be#1": "0.48 -0.33 -0.82", "B#2": "-0.72 0.27 0.21", "N#3": "0.34 -0.14 0.66", "N#4": "0.22 0.16 -0.17", "N#5": "0.01 -0.19 -0.15", "N#6": "-0.19 0.13 0.00", "N#7": "-0.02 0.03 0.06"}, "changes_of_bonds_with_those_moves": {"B#2–N#3": 0.73, "B#2–N#4": 0.38, "B#2–N#5": 0.1, "Be#1–B#2": 1.51, "Be#1–N#6": -0.52, "Be#1–N#7": -0.79, "Be#1–N#5": 0.65, "Be#1–N#4": 0.75, "Be#1–Ga#8": -1.0, "Be#1–Ga#9": -0.2, "Be#1–Ga#10": -0.14}, "direction_of_Be#1's_move": "35° from the c axis", "isotopes_in_r²SCAN": [{"change": "¹⁰B in place of ¹¹B at B#2", "wavenumber_cm⁻¹": 825, "shift_cm⁻¹": 9.9}, {"change": "¹⁵N in place of ¹⁴N at N#3", "wavenumber_cm⁻¹": 808, "shift_cm⁻¹": -7.6}]}, {"r²SCAN_wavenumber_cm⁻¹": 770, "degeneracy": 1, "lies": "4% above the host's phonon bands, but so near them that the longest longitudinal optical waves, which the cell lacks, may reach it", "shares_of_its_kinetic_energy": {"N#4": 0.29, "N#5": 0.29, "Be#1": 0.13, "B#2": 0.06, "N#3": 0.05, "N#6": 0.03}, "moves_for_a_longest_of_1": {"Be#1": "-0.27 0.19 0.75", "B#2": "0.32 -0.17 0.37", "N#3": "0.01 0.00 0.41", "N#4": "0.32 0.83 -0.47", "N#5": "-0.54 -0.73 -0.40", "N#6": "0.12 -0.10 -0.25", "N#7": "0.02 -0.04 -0.15", "Ga#11": "0.03 0.03 -0.03"}, "changes_of_bonds_with_those_moves": {"B#2–N#4": 1.24, "B#2–N#5": 1.25, "Be#1–B#2": -0.65, "Be#1–N#6": 0.15, "Be#1–N#7": 0.85, "Be#1–Ga#8": 0.74, "Be#1–Ga#9": 0.28, "Be#1–Ga#10": 0.24}, "isotopes_in_r²SCAN": [{"change": "¹⁰B in place of ¹¹B at B#2", "wavenumber_cm⁻¹": 772, "shift_cm⁻¹": 2.2}]}, {"r²SCAN_wavenumber_cm⁻¹": 520, "degeneracy": 1, "lies": "in the gap between the host's phonon bands, from 342 to 538 cm⁻¹", "motion": "It's mostly a motion of other atoms, with under a tenth of its kinetic energy on B#2 and Be#1.", "shares_of_its_kinetic_energy": {"N#3": 0.26, "N#6": 0.25, "N#7": 0.13, "N#5": 0.06, "N#4": 0.04, "Ga#8": 0.03, "B#2": 0.02}, "moves_for_a_longest_of_1": {"Be#1": "0.02 -0.02 0.22", "B#2": "-0.27 0.15 0.14", "N#3": "0.82 -0.51 -0.28", "N#4": "-0.37 0.10 0.11", "N#5": "-0.32 0.33 0.04", "N#6": "0.44 -0.28 -0.83", "N#7": "-0.37 0.22 -0.55", "Ga#8": "-0.01 0.01 0.15", "Ga#11": "-0.06 0.01 0.04"}, "changes_of_bonds_with_those_moves": {"Be#1–N#6": 0.16, "Be#1–N#7": 0.82, "Be#1–N#4": 0.11, "Be#1–Ga#9": 0.11, "Be#1–Ga#10": 0.12}, "isotopes_in_r²SCAN": [{"change": "¹⁰B in place of ¹¹B at B#2", "wavenumber_cm⁻¹": 520, "shift_cm⁻¹": 0.6}]}, {"r²SCAN_wavenumber_cm⁻¹": 485, "degeneracy": 1, "lies": "in the gap between the host's phonon bands, from 342 to 538 cm⁻¹", "motion": "It's mostly a motion of other atoms, with under a tenth of its kinetic energy on B#2 and Be#1.", "shares_of_its_kinetic_energy": {"N#7": 0.42, "N#3": 0.24, "N#5": 0.04, "N#6": 0.04, "B#2": 0.04, "Be#1": 0.03, "N#4": 0.03}, "moves_for_a_longest_of_1": {"Be#1": "-0.30 0.13 0.08", "B#2": "-0.19 0.12 0.24", "N#3": "-0.58 0.35 0.32", "N#4": "0.12 -0.22 0.07", "N#5": "0.28 -0.04 0.09", "N#6": "-0.19 0.12 -0.19", "N#7": "-0.29 0.17 -0.94", "Ga#8": "0.06 -0.03 0.01", "Ga#11": "0.07 0.02 -0.02"}, "changes_of_bonds_with_those_moves": {"Be#1–N#7": 1.01, "Be#1–N#5": -0.43, "Be#1–N#4": -0.38, "Be#1–Ga#8": 0.35, "Be#1–Ga#9": -0.18, "Be#1–Ga#10": -0.12}, "isotopes_in_r²SCAN": [{"change": "¹⁰B in place of ¹¹B at B#2", "wavenumber_cm⁻¹": 486, "shift_cm⁻¹": 0.8}]}, {"r²SCAN_wavenumber_cm⁻¹": 469, "degeneracy": 1, "lies": "in the gap between the host's phonon bands, from 342 to 538 cm⁻¹", "motion": "It's mostly a motion of other atoms, with under a tenth of its kinetic energy on B#2 and Be#1.", "shares_of_its_kinetic_energy": {"N#4": 0.41, "N#5": 0.36, "Be#1": 0.08, "N#6": 0.04}, "moves_for_a_longest_of_1": {"Be#1": "-0.26 -0.48 0.02", "B#2": "0.05 0.10 0.00", "N#4": "0.75 -0.61 -0.25", "N#5": "-0.86 0.30 0.24", "N#6": "-0.15 -0.29 0.01", "N#7": "-0.04 -0.07 0.00", "Ga#9": "0.05 0.01 0.01", "Ga#10": "-0.02 0.05 -0.01"}, "changes_of_bonds_with_those_moves": {"B#2–N#4": -0.23, "B#2–N#5": 0.23, "Be#1–N#5": 0.36, "Be#1–N#4": -0.4, "Be#1–Ga#9": -0.39, "Be#1–Ga#10": 0.44}}, {"r²SCAN_wavenumber_cm⁻¹": 428, "degeneracy": 1, "lies": "in the gap between the host's phonon bands, from 342 to 538 cm⁻¹", "shares_of_its_kinetic_energy": {"N#6": 0.29, "Be#1": 0.16, "N#4": 0.13, "N#5": 0.12, "Ga#8": 0.06, "N#3": 0.04, "B#2": 0.02, "Ga#9": 0.02}, "moves_for_a_longest_of_1": {"Be#1": "0.77 -0.21 0.49", "B#2": "-0.22 0.20 -0.09", "N#3": "-0.30 0.23 -0.07", "N#4": "0.59 -0.25 -0.19", "N#5": "0.61 -0.17 -0.16", "N#6": "0.86 -0.46 -0.21", "N#7": "0.07 -0.04 0.18", "Ga#8": "-0.07 0.05 0.19", "Ga#9": "-0.11 -0.04 -0.04", "Ga#10": "-0.02 0.08 -0.02"}, "changes_of_bonds_with_those_moves": {"B#2–N#5": -0.17, "Be#1–N#7": 0.4, "Be#1–N#5": -0.17, "Be#1–N#4": -0.31, "Be#1–Ga#8": -0.48, "Be#1–Ga#9": 0.92, "Be#1–Ga#10": 0.61}, "isotopes_in_r²SCAN": [{"change": "¹⁰B in place of ¹¹B at B#2", "wavenumber_cm⁻¹": 428, "shift_cm⁻¹": 0.5}, {"change": "¹⁵N in place of ¹⁴N at N#6", "wavenumber_cm⁻¹": 423, "shift_cm⁻¹": -4.2}]}, {"r²SCAN_wavenumber_cm⁻¹": 421, "degeneracy": 1, "lies": "in the gap between the host's phonon bands, from 342 to 538 cm⁻¹", "shares_of_its_kinetic_energy": {"N#5": 0.26, "Be#1": 0.25, "N#4": 0.22, "B#2": 0.06, "Ga#10": 0.03, "N#3": 0.02}, "moves_for_a_longest_of_1": {"Be#1": "-0.40 -0.91 0.06", "B#2": "-0.24 -0.36 -0.02", "N#3": "-0.14 -0.20 -0.01", "N#4": "-0.59 -0.48 0.07", "N#5": "0.01 -0.82 -0.11", "N#6": "0.04 -0.18 -0.02", "Ga#9": "0.06 0.04 0.05", "Ga#10": "0.00 0.10 -0.06", "Ga#11": "0.02 0.05 -0.04"}, "changes_of_bonds_with_those_moves": {"B#2–N#4": -0.24, "B#2–N#5": 0.21, "Be#1–N#5": -0.45, "Be#1–N#4": 0.42, "Be#1–Ga#9": -0.65, "Be#1–Ga#10": 0.86}, "direction_of_Be#1's_move": "87° from the c axis", "isotopes_in_r²SCAN": [{"change": "¹⁰B in place of ¹¹B at B#2", "wavenumber_cm⁻¹": 422, "shift_cm⁻¹": 1.1}]}, {"r²SCAN_wavenumber_cm⁻¹": 391, "degeneracy": 1, "lies": "in the gap between the host's phonon bands, from 342 to 538 cm⁻¹", "shares_of_its_kinetic_energy": {"B#2": 0.32, "N#3": 0.13, "N#5": 0.13, "N#4": 0.11, "Be#1": 0.06, "N#7": 0.06}, "moves_for_a_longest_of_1": {"Be#1": "0.08 0.00 0.47", "B#2": "-0.88 0.46 0.09", "N#3": "-0.50 0.27 -0.05", "N#4": "-0.45 0.25 0.11", "N#5": "-0.49 0.24 0.11", "N#6": "0.10 -0.06 0.00", "N#7": "0.03 -0.02 0.38", "Ga#8": "0.04 -0.02 -0.06", "Ga#11": "0.07 0.02 -0.03"}, "changes_of_bonds_with_those_moves": {"Be#1–B#2": 0.12, "Be#1–N#6": -0.1, "Be#1–N#5": 0.25, "Be#1–N#4": 0.14, "Be#1–Ga#8": 0.31, "Be#1–Ga#9": 0.35, "Be#1–Ga#10": 0.29}, "direction_of_B#2's_move": "85° from the c axis", "isotopes_in_r²SCAN": [{"change": "¹⁰B in place of ¹¹B at B#2", "wavenumber_cm⁻¹": 397, "shift_cm⁻¹": 5.6}]}, {"r²SCAN_wavenumber_cm⁻¹": 370, "degeneracy": 1, "lies": "in the gap between the host's phonon bands, from 342 to 538 cm⁻¹", "motion": "It's shared by Be#1 and B#2.", "shares_of_its_kinetic_energy": {"Be#1": 0.34, "B#2": 0.17, "N#4": 0.1, "N#5": 0.09, "Ga#10": 0.04, "Ga#9": 0.04, "N#3": 0.03, "Ga#11": 0.02}, "moves_for_a_longest_of_1": {"Be#1": "-0.48 -0.88 0.03", "B#2": "0.32 0.57 0.02", "N#3": "0.11 0.18 0.02", "N#4": "0.02 0.42 0.02", "N#5": "0.33 0.23 0.06", "N#6": "-0.02 -0.07 0.01", "Ga#8": "-0.03 -0.07 0.00", "Ga#9": "0.10 -0.02 0.06", "Ga#10": "-0.05 0.10 -0.07", "Ga#11": "-0.06 -0.02 0.06"}, "changes_of_bonds_with_those_moves": {"B#2–N#4": -0.19, "B#2–N#5": 0.19, "Be#1–N#5": -0.99, "Be#1–N#4": 1.07, "Be#1–Ga#9": -0.73, "Be#1–Ga#10": 0.81}, "direction_of_Be#1's_move": "89° from the c axis", "isotopes_in_r²SCAN": [{"change": "¹⁰B in place of ¹¹B at B#2", "wavenumber_cm⁻¹": 373, "shift_cm⁻¹": 2.9}]}, {"r²SCAN_wavenumber_cm⁻¹": 351, "degeneracy": 1, "lies": "in the gap between the host's phonon bands, from 342 to 538 cm⁻¹", "motion": "It's mostly a motion of other atoms, with under a tenth of its kinetic energy on B#2 and Be#1.", "shares_of_its_kinetic_energy": {"N#5": 0.11, "N#4": 0.09, "N#3": 0.08, "Ga#11": 0.07, "B#2": 0.06, "Be#1": 0.04, "N#7": 0.03, "Ga#9": 0.03, "Ga#8": 0.03}, "moves_for_a_longest_of_1": {"Be#1": "0.21 0.56 0.41", "B#2": "0.17 -0.39 0.74", "N#3": "0.41 -0.29 0.70", "N#4": "0.16 -0.30 0.86", "N#5": "0.07 -0.09 0.99", "N#6": "0.14 -0.02 -0.03", "N#7": "-0.13 0.05 0.52", "Ga#8": "0.09 -0.17 -0.11", "Ga#9": "-0.13 -0.19 -0.05", "Ga#10": "0.06 0.15 0.01", "Ga#11": "0.07 0.33 -0.15"}, "changes_of_bonds_with_those_moves": {"B#2–N#5": -0.28, "Be#1–N#7": -0.1, "Be#1–N#5": 0.58, "Be#1–N#4": -0.55, "Be#1–Ga#8": 0.53, "Be#1–Ga#9": 0.75, "Be#1–Ga#10": -0.1}, "isotopes_in_r²SCAN": [{"change": "¹⁰B in place of ¹¹B at B#2", "wavenumber_cm⁻¹": 352, "shift_cm⁻¹": 1.0}]}], "light_atoms_in_r²SCAN": [{"atom": "B#2", "neighbours_Å": {"N#3": 1.458, "N#4": 1.555, "N#5": 1.556, "Be#1": 1.89}, "principal_axes": [{"axis": "0.06 -0.04 1.00", "force_constant_eV/Å²": 37.5, "own_wavenumber_cm⁻¹": 963, "quartiles_cm⁻¹": [660, 1120, 1120]}, {"axis": "0.49 0.87 0.00", "force_constant_eV/Å²": 18.5, "own_wavenumber_cm⁻¹": 676, "quartiles_cm⁻¹": [370, 820, 830]}, {"axis": "0.87 -0.49 -0.07", "force_constant_eV/Å²": 15.1, "own_wavenumber_cm⁻¹": 611, "quartiles_cm⁻¹": [390, 600, 820]}]}, {"atom": "Be#1", "neighbours_Å": {"N#6": 1.64, "N#7": 1.8, "N#5": 1.85, "N#4": 1.869, "B#2": 1.89, "Ga#8": 2.292, "Ga#9": 2.454, "Ga#10": 2.46}, "principal_axes": [{"axis": "0.70 -0.39 -0.60", "force_constant_eV/Å²": 17.9, "own_wavenumber_cm⁻¹": 736, "quartiles_cm⁻¹": [620, 770, 820]}, {"axis": "0.53 -0.29 0.80", "force_constant_eV/Å²": 14.5, "own_wavenumber_cm⁻¹": 662, "quartiles_cm⁻¹": [430, 620, 850]}, {"axis": "0.48 0.87 0.00", "force_constant_eV/Å²": 6.07, "own_wavenumber_cm⁻¹": 428, "quartiles_cm⁻¹": [370, 370, 420]}]}], "bonds_by_method_Å": {"B#2–N#3": {"r²SCAN": 1.458, "HSE06": 1.46, "PBEsol": 1.464, "RPBE": 1.46}, "Be#1–N#6": {"r²SCAN": 1.64, "HSE06": 1.649, "PBEsol": 1.655, "RPBE": 1.646}}, "host_crystal": {"primitive_cell_Å": ["3.1839 0.0000 0.0000", "-1.5920 2.7574 0.0000", "0.0000 0.0000 5.1846"], "supercell_matrices": {"72 sites": [[-2, 1, 1], [2, -1, 1], [3, 3, 1]]}}, "run_times": ["r²SCAN relaxation, force constants and local modes, in VASP, in the small cell (73 atoms): 9,539 s on 16 vCPUs (AMD EPYC).", "HSE06 relaxation and displacements, in VASP, in the small cell (73 atoms): 2,789 s on 32 vCPUs (AMD EPYC).", "PBEsol relaxation and displacements, in VASP, in the small cell (73 atoms): 651 s on 16 vCPUs (AMD EPYC).", "RPBE relaxation and displacements, in VASP, in the small cell (73 atoms): 948 s on 16 vCPUs (Intel Xeon).", "r²SCAN single point at another spin, in VASP, in the small cell (73 atoms): 240 s on 16 vCPUs (AMD EPYC)."]}